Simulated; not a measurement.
{"film": "amorphous In–Ga–Zn oxide (In:Ga:Zn = 5:1:6)", "defect": "an added O₂ molecule", "series": "O₂ molecules in amorphous In–Ga–Zn oxide (In:Ga:Zn = 5:1:6), from site to site", "method": "Plane-wave PAW DFT in our DFT code, at the one k-point (¼, ¼, ¼) and at the film's own fixed lattice. r²SCAN found the structures, with the middle of a smooth cutoff at 330 eV in the searches and then at 540 eV. HSE06, DD-PBE0 and HISS are single points at those structures, at 510 eV. DD-PBE0 has 1/ε∞ = 0.256 of exact exchange, by the film's calculated ε∞, and HISS is a double range-separated hybrid. An even number of electrons was relaxed without spin, and then tested for a lower magnetic state in r²SCAN, but not in the hybrids. \"HSE06, relaxed\" is no single point, but has each structure converged again in HSE06. At each charge DFT relaxed starting structures about the site. Where a first round of those gave a form of the wanted sort, with an even number of electrons, a learned potential proposed more. The lowest form of that sort was taken, which needn't be the lowest in the cell. Where hops were searched, it then settled, step by step, into any lower minimum that it reaches with its charge kept, either over less than 0.2 eV or, if that minimum is no hop away, by a way no higher than its lowest hop. The film wasn't annealed about it. The two added O stay bonded: as a molecule at 0, a superoxide at −1 and a peroxide at −2. Unlike other even forms, the molecule was relaxed with spin, as a triplet, and has to keep at least 1.4 of its spin of 2 on its own atoms. Two separate added O may lie lower, and so may the charge −4, as two oxide ions. The first starts lay within about 3.5 Å of the chosen O, and were followed wherever they relaxed to. No dispersion correction was added, which would lower a molecule's energy in the film. Its turning and rattling are treated as harmonic vibrations, which is crude in a wide void. A hop moves the defect by over 1.5 Å, or changes which anions are bonded to each other. It keeps its charge all the way, and in r²SCAN has a barrier back of at least 0.15 eV. Ways on which the charge leaves for a band weren't aimed at, and don't count. A hop may only cross the void that it's in, and leaving that can take several times as much, so the lowest doesn't show how mobile it is. It starts beside its cell's widest void, so the barriers to leaving that are probably higher than those between narrower places. Only the triplet's moves to other voids were aimed at, and at most sites only to those in which the molecule has at least 1.6 of its spin. That shuts out narrow voids, and any where it shares its spin with the film's O. A way counts if it keeps 1.4 at every minimum, though it may have less at a saddle. Splitting, or bonding to the film's O as a singlet, may be easier. A hop's barrier is r²SCAN's highest saddle over the start, with no zero-point energy or correction for images. Where it has several, those within 0.1 eV of that one were tested too, and some lower ones, as where its prefactor is large. Its rate adds the waiting time over any of them that lengthens the wait by a quarter or more in some method. An untested one may still be the slowest. A rate is along that one way, and counts no time in any minimum but the start. A hop's end may fall further. A single hop may be undone, so these aren't the activation energies of diffusion. Climbing-image nudged elastic bands (NEBs) ran towards the likeliest neighbouring minima. A saddle was sought at each hump, and any that converged was relaxed down both sides, until saddles, or NEBs with no hump, joined the two ends, or a few rounds had run. The lowest hops found are given, with each sort of end in turn. Rates are from harmonic transition-state theory with quantum modes and no thermal expansion, times Skodje and Truhlar's tunnelling factor for a parabolic barrier. A prefactor is one saddle's rate divided by exp(−barrier/kT), so it includes the zero-point energy, which the barrier leaves out. Every method's rate has r²SCAN's prefactor, in which any other mode within 15 cm⁻¹ of zero counts as 15. The modes are the whole cell's, at the lower cutoff. Structures and charges are r²SCAN's. A way that was still unjoined after a few rounds of NEBs was dropped, unless those put it under every joined hop, in which case more were run. In, Ga and Zn count as bonded to O, F or N within 2.65, 2.35 and 2.5 Å, and to Cl within 0.35 more. Two anions are bonded within 2.1 Å, or 2.3 with Cl. A metal's count of O leaves out an added O₂. Its bond to O is broken or made if it passes that length by 0.15 Å on both sides.", "film's_making": "The film is modelled by 7 cubic, periodic and stoichiometric cells of 162 atoms, with no surface and no hydrogen of their own. A learned potential cooled each from a melt, at 10 K/ps from 1,900 to 700 K, at no pressure. 1 more of this film's cells was dropped for beginning to crystallise. r²SCAN relaxed the cells to zero pressure, though a cube keeps a shear stress of about 1 GPa, and aged them: it put a vacancy (neutral, and +2) or a proton at each O, or a hydride beside each metal atom, relaxed, undid that and relaxed again, and kept any form that was over 0.04 eV lower with no O–O or metal–metal bond. A wider search can still find lower ones. A sputtered or ALD film isn't made so, and its structure may differ.", "known_errors": "At 14 sites of seven such defects in two compositions, r²SCAN's search was repeated with about twice the starts and paths. Two, of F and Cl in an O's place, found lower starts and hadn't ended. Of the others' 14 lowest barriers, eight stayed within 0.05 eV, and six fell, by 3 to 23%, so a lower hop is often missed. Converged again in cells four times as large, in r²SCAN at the lower cutoff, 13 barriers moved by 0.06 eV (root mean square; 4% of their mean), and one of them by about 20%. Another, which moves 26 atoms, didn't converge there. At the same structures, 94 r²SCAN barriers, none of them O₂'s, differed in VASP by 0.05 eV (root mean square; 4% of their mean), and the oxide ion's by 9%. Against the RPA at the same structures, 131 barriers of F, Cl, N₂ and the oxide ion differed by 8% in r²SCAN, 4% in HSE06, 5% in DD-PBE0 and 14% in HISS (root mean squares, over their mean of 1.3 eV). These defects' prefactors weren't tested, and nor was the harmonic approximation.", "lab_check": "We know of no measured barrier or rate that is surely this defect's, so these values are unchecked.", "cell": {"atoms": "In30 Ga6 Zn36 O90", "side_Å": 12.75, "film's_density_g/cm³": 6.14}, "site": "cell 6, site 85, an O that was chosen beside its cell's widest void", "charges": [{"charge": "0", "start": {"it_is": "a triplet O₂ molecule", "bonds": ["O–O at 1.209 Å"], "its_anions": [{"atom": "O", "its_metals_(and_how_many_O_each_has)": "none", "Bader_charge_e": -0.04, "spin": 0.91}, {"atom": "O", "its_metals_(and_how_many_O_each_has)": "In at 2.60 Å (5 O)", "Bader_charge_e": -0.12, "spin": 0.86}]}, "other_charges'_lowest_forms,_with_electrons_at_the_conduction_edge": {"−1": {"away_Å": 6.2, "over_this_start,_with_that_move_but_no_barrier_eV": {"r²SCAN": -0.41, "HSE06": -0.66, "DD-PBE0": -0.99, "HISS": -1.23, "HSE06, relaxed": -0.69}}, "−2": {"away_Å": 6.2, "over_this_start,_with_that_move_but_no_barrier_eV": {"r²SCAN": -0.44, "HSE06": -0.85, "DD-PBE0": -1.51, "HISS": -1.79}}}, "search": "12 relaxations at neighbouring places, 6 NEBs and 3 saddles, some of which may be the same", "hops": "None with a converged saddle, and its charge and spin kept all the way, was found within about 3.5 eV, which doesn't show that there is none.", "notes": ["In r²SCAN, HSE06, DD-PBE0, HISS and relaxed HSE06, another charge's lowest form lies under this one, so it may sooner change its charge in a film that has free electrons. Doing so in place may take more."]}], "note_on_the_runs": "A run of rough relaxations has up to four, with the time of all and the steps of the longest.", "run_times": ["rough r²SCAN relaxations of a search, in our DFT code, 3 runs (164 atoms): 695 to 1,134 s each on 8 vCPUs (AMD EPYC).", "rough r²SCAN bands, with their saddles and descents, in our DFT code, 6 runs (164 atoms): 2,561 to 12,637 s each on 8 vCPUs (AMD EPYC, Intel Xeon)."]}